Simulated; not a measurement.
{"title": "Br dissolved in Al, between its sites and at its vacancies", "series": ["Br in elemental metals, at vacancies", "Br in elemental metals, between the sites", "Light impurities in Al, at vacancies", "Light impurities in Al, between the sites"], "method": "Plane-wave PAW DFT in VASP 6.6.1, in a neutral periodic cell of the ideal crystal, of fixed size, with no spin–orbit coupling. The supercells have no spin, though PBEsol tested the guest's main structures for a moment. The learned potentials PET-MAD-S 1.6 and PET-OMat-S 1.0 proposed structures and shaped the optimiser's steps, and give none of the values. r²SCAN relaxed them with quicker settings: a coarse 2×2×2 k-mesh, a smearing of 0.2 eV, a cutoff of 400 eV, and softer PAW datasets, some with fewer semicore shells. Those also gave the guest's force constants, by central differences with the host held still. Its final energies are single points at 500 eV, with the recommended or harder datasets, on a 5×5×5 mesh in the coarse mesh's density (Harris's energy), extrapolated from a smearing of 0.1 eV to none. For those each structure was given any symmetry that it had within 0.1 Å, and stretched to those datasets' lattice, which was relaxed at 800 eV. r²SCAN+rVV10, PBEsol and RPBE gave single points at those structures on the coarse mesh, stretched to each one's own lattice (for r²SCAN+rVV10 only to first order, by the pressure), and take r²SCAN's correction for the mesh and its force constants. Each relaxed its own gases and elements.", "search": "Each potential relaxed the guest from starts all over the crystal and within 2.8 Å of each vacancy, and shook the lowest forms. r²SCAN screened the unlike low ones by single points, and relaxed the likeliest. A lower form can be missed, and the guest meets no other defect or guest. Twenty random cases were searched again, harder and from another seed but with the same potentials. They gave no lower interstitial, and one trap that was 0.04 eV lower. ", "definitions": "A solution energy is that of putting one guest atom in the crystal, in the lowest form found, and is positive where that costs energy. It's static unless it has the zero-point energies, of the guest and the gas alone. At a vacancy the guest may take the empty site or lie beside it, and the removed atom joins the host. A binding energy is that gained when an interstitial guest meets a vacancy that is already there. A solubility is the guests per host atom in equilibrium with 1 bar of each named gas, for an ideal gas and guests that don't meet. Above about −2 it only says how far the guest's activity must fall for the solution to be dilute, and any compound that the guest forms with the host would cap it. Values at a temperature count the guest's own harmonic vibrations and its equivalent places, but not the host's vibrations, expansion, melting or changes of phase, which can be worth a decade or two. A relaxation volume is the defect's swelling of the crystal at a fixed shape: the rise in the cell's pressure times its volume, over the bulk modulus for an even scaling of the perfect crystal. A free crystal's can differ much where the crystal is anisotropic or its atoms shift under pressure, and a small one even in sign. The strain energy is roughly what the even swelling would release, and hasn't been taken off.", "known_errors": "We found no sound measurement for this sort of guest and host, so these values are unchecked. In tests, a still finer mesh moved solution and binding energies by up to 0.07 eV (6%) in eight cases, harder datasets at 600 eV by up to 0.04 eV (1%) in six, and a self-consistent density moved five solution energies by up to 0.03 eV (1%). Seventeen metals' vacancies were within 3% of a second program's. The fine mesh's own correction can be 0.6 eV (20 to 60%), so the other methods, which borrow it, aren't wholly independent. The cell's size wasn't tested. Relaxation volumes come from the coarse mesh, and were up to 12% off for five interstitials, and probably about 20% for copper's vacancy, though one doubtful test gave 50%.", "doubts": ["Some of these results are doubtful; see the notes after them."], "host": {"name": "Al", "structure": "face-centred cubic", "space_group": "Fm-3m (225)", "r²SCAN lattice constants, Å": [3.986, 3.986, 3.986], "r²SCAN bulk modulus, under a uniform stretch with no relaxation, GPa": 94, "supercell": "108 sites, about 12 Å or more from their images"}, "forms": {"as an interstitial": {"solution energy, eV": {"from Br₂ gas": {"static": {"r²SCAN": 4.88, "r²SCAN+rVV10": 4.71, "PBEsol": 3.91, "RPBE": 4.49}, "with zero-point energies": {"r²SCAN": 4.91, "r²SCAN+rVV10": 4.74, "PBEsol": 3.94, "RPBE": 4.52}}, "from HBr, leaving H₂": {"static": {"r²SCAN": 5.43, "r²SCAN+rVV10": 5.24, "PBEsol": 4.44, "RPBE": 4.97}, "with zero-point energies": {"r²SCAN": 5.43, "r²SCAN+rVV10": 5.25, "PBEsol": 4.45, "RPBE": 4.98}}}, "agreement": "r²SCAN, r²SCAN+rVV10, PBEsol and RPBE put the static solution energy from Br₂ gas from 3.91 to 4.88 eV, a spread of 20% of r²SCAN's value.", "log₁₀ of the solubility in this form": {"under Br₂": {"100 °C": {"r²SCAN": -70.9, "r²SCAN+rVV10": -68.6, "PBEsol": -57.8, "RPBE": -65.7}, "400 °C": {"r²SCAN": -41.3, "r²SCAN+rVV10": -40.0, "PBEsol": -34.1, "RPBE": -38.4}, "800 °C": {"r²SCAN": -27.6, "r²SCAN+rVV10": -26.7, "PBEsol": -23.0, "RPBE": -25.7}}, "under HBr and H₂": {"100 °C": {"r²SCAN": -78.6, "r²SCAN+rVV10": -76.2, "PBEsol": -65.4, "RPBE": -72.5}, "400 °C": {"r²SCAN": -45.8, "r²SCAN+rVV10": -44.4, "PBEsol": -38.5, "RPBE": -42.4}, "800 °C": {"r²SCAN": -30.5, "r²SCAN+rVV10": -29.6, "PBEsol": -25.9, "RPBE": -28.4}}}, "r²SCAN's lowest form": {"form": "The guest lies 1.72 Å from the nearest site, which is one of Al.", "guest's nearest atoms' distances, Å": {"Al": [2.33, 2.33, 2.33, 2.33]}, "guest's Bader charge, e": -1.4, "guest's Bader volume, Å³": 22.0, "quanta of the guest's vibrations, meV": [24, 24, 24], "relaxation volume, Å³": 39.2, "strain energy of the fixed cell, eV": 0.26, "atoms around the guest (x y z from it, Å)": "Al -1.35 -1.35 1.35; Al 1.35 -1.35 -1.35; Al -1.35 1.35 -1.35; Al 1.35 1.35 1.35; Al -0.99 -3.02 -0.99; Al 0.99 -3.02 0.99; Al -3.02 -0.99 -0.99; Al -0.99 -0.99 -3.02; Al 0.99 -0.99 3.02; Al 3.02 -0.99 0.99; Al -3.02 0.99 0.99; Al -0.99 0.99 3.02; Al 0.99 0.99 -3.02; Al 3.02 0.99 -0.99; Al -0.99 3.02 0.99; Al 0.99 3.02 -0.99"}}, "at a vacancy": {"lone vacancy's formation energy, eV": {"r²SCAN": 0.78, "r²SCAN+rVV10": 0.83, "PBEsol": 0.73, "RPBE": 0.58}, "solution energy, with the making of the vacancy, eV": {"from Br₂ gas": {"static": {"r²SCAN": 2.23, "r²SCAN+rVV10": 2.02, "PBEsol": 1.46, "RPBE": 2.12}, "with zero-point energies": {"r²SCAN": 2.23, "r²SCAN+rVV10": 2.03, "PBEsol": 1.47, "RPBE": 2.13}}, "from HBr, leaving H₂": {"static": {"r²SCAN": 2.77, "r²SCAN+rVV10": 2.56, "PBEsol": 1.99, "RPBE": 2.6}, "with zero-point energies": {"r²SCAN": 2.76, "r²SCAN+rVV10": 2.54, "PBEsol": 1.98, "RPBE": 2.59}}}, "binding energy, eV": {"static": {"r²SCAN": 3.44, "r²SCAN+rVV10": 3.52, "PBEsol": 3.18, "RPBE": 2.95}, "with zero-point energies": {"r²SCAN": 3.46, "r²SCAN+rVV10": 3.54, "PBEsol": 3.2, "RPBE": 2.97}}, "agreement": "r²SCAN, r²SCAN+rVV10, PBEsol and RPBE put the static binding energy from 2.95 to 3.52 eV, a spread of 17% of r²SCAN's value.", "log₁₀ of the vacancies per host atom that would trap half of the guests": {"100 °C": {"r²SCAN": -47.3, "r²SCAN+rVV10": -48.4, "PBEsol": -43.8, "RPBE": -40.7}, "400 °C": {"r²SCAN": -26.6, "r²SCAN+rVV10": -27.2, "PBEsol": -24.6, "RPBE": -22.9}, "800 °C": {"r²SCAN": -17.0, "r²SCAN+rVV10": -17.3, "PBEsol": -15.8, "RPBE": -14.7}}, "log₁₀ of the solubility in this form, with vacancies in equilibrium": {"under Br₂": {"100 °C": {"r²SCAN": -34.2, "r²SCAN+rVV10": -31.5, "PBEsol": -23.9, "RPBE": -32.8}, "400 °C": {"r²SCAN": -20.6, "r²SCAN+rVV10": -19.1, "PBEsol": -14.9, "RPBE": -19.9}, "800 °C": {"r²SCAN": -14.3, "r²SCAN+rVV10": -13.3, "PBEsol": -10.7, "RPBE": -13.8}}, "under HBr and H₂": {"100 °C": {"r²SCAN": -41.9, "r²SCAN+rVV10": -39.1, "PBEsol": -31.4, "RPBE": -39.7}, "400 °C": {"r²SCAN": -25.1, "r²SCAN+rVV10": -23.5, "PBEsol": -19.3, "RPBE": -23.8}, "800 °C": {"r²SCAN": -17.2, "r²SCAN+rVV10": -16.2, "PBEsol": -13.6, "RPBE": -16.4}}}, "in r²SCAN": {"form": "The guest is on a site of Al, 0.0 Å from its centre.", "guest's nearest atoms' distances, Å": {"Al": [2.92, 2.92, 2.92, 2.92, 2.92, 2.92, 2.92, 2.92, 2.92, 2.92, 2.92, 2.92]}, "guest's Bader charge, e": -1.05, "guest's Bader volume, Å³": 22.9, "quanta of the guest's vibrations, meV": [10, 10, 10], "relaxation volume, Å³": 9.6, "strain energy of the fixed cell, eV": 0.02, "atoms around the guest (x y z from it, Å)": "Al 2.06 0.00 2.06; Al 2.06 0.00 -2.06; Al -2.06 0.00 2.06; Al -2.06 0.00 -2.06; Al 0.00 2.06 2.06; Al 0.00 2.06 -2.06; Al 2.06 2.06 0.00; Al -2.06 2.06 0.00; Al 0.00 -2.06 2.06; Al 0.00 -2.06 -2.06; Al 2.06 -2.06 0.00; Al -2.06 -2.06 0.00"}}}, "notes_on_the_results": {"doubts": ["The fixed cell holds 0.26 eV of strain with the lowest interstitial, and in a larger one its energy would probably be lower by half of that or more."]}, "run_times": ["a perfect crystal, relaxed in r²SCAN in VASP, 3 runs (1 atoms): 31 to 73 s each on 32 vCPUs (AMD EPYC, Intel Xeon).", "a perfect crystal, relaxed in PBEsol in VASP, 2 runs (1 atoms): 27 to 30 s each on 32 vCPUs (AMD EPYC).", "a perfect crystal, relaxed in RPBE in VASP, 2 runs (1 atoms): 27 s each on 32 vCPUs (AMD EPYC).", "a perfect crystal, relaxed in r²SCAN+rVV10 in VASP, 2 runs (1 atoms): 52 to 121 s each on 32 vCPUs (AMD EPYC, Intel Xeon).", "a reference gas, relaxed in r²SCAN in VASP, with its vibrations, 3 runs (2 atoms): 171 to 225 s each on 16 vCPUs (AMD EPYC).", "a reference gas, relaxed in PBEsol in VASP, with its vibrations, 3 runs (2 atoms): 78 to 195 s each on 16 vCPUs (AMD EPYC).", "a reference gas, relaxed in RPBE in VASP, with its vibrations, 3 runs (2 atoms): 80 to 177 s each on 16 vCPUs (AMD EPYC).", "a reference gas, relaxed in r²SCAN+rVV10 in VASP, with its vibrations, 3 runs (2 atoms): 389 to 766 s each on 16 vCPUs (AMD EPYC).", "single points in r²SCAN and r²SCAN+rVV10 in VASP, with Bader charges by critic2, and r²SCAN's levels on the fine mesh, 5 runs (107 to 109 atoms): 731 to 1,172 s each on 32 vCPUs (AMD EPYC).", "a PBEsol single point in VASP, on the coarse mesh, 5 runs (107 to 109 atoms): 194 to 274 s each on 16 vCPUs (AMD EPYC, Intel Xeon).", "a RPBE single point in VASP, on the coarse mesh, 5 runs (107 to 109 atoms): 182 to 285 s each on 16 vCPUs (AMD EPYC, Intel Xeon).", "a search for forms and paths with the learned potential PET-MAD-S 1.6, which only proposes structures (109 atoms): 1,037 s on 8 vCPUs (AMD EPYC).", "a search for forms and paths with the learned potential PET-OMat-S 1.0, which only proposes structures (109 atoms): 235 s on 8 vCPUs (Intel Xeon).", "the choice of the next runs, with any further paths from the learned potential PET-MAD-S 1.6, 11 runs: 2 to 4 s each on 4 vCPUs (AMD EPYC, Intel Xeon).", "a r²SCAN single point in VASP, to screen a proposed structure, 19 runs (109 atoms): 165 to 442 s each on 16 vCPUs (AMD EPYC, Intel Xeon).", "a r²SCAN relaxation in VASP, with the guest's force constants, 2 runs (108 to 109 atoms): 757 to 783 s each on 32 vCPUs (AMD EPYC, Intel Xeon).", "a r²SCAN search for a saddle in VASP, with the guest's force constants and a descent to its ends, 5 runs (109 atoms): 524 to 2,666 s each on 32 vCPUs (AMD EPYC, Intel Xeon).", "a r²SCAN search for a saddle in VASP, from an elastic band, with the guest's force constants and a descent to its ends, 3 runs (109 atoms): 2,153 to 8,157 s each on 32 vCPUs (AMD EPYC, Intel Xeon).", "PBEsol single points in VASP, with and without spin, 3 runs (108 to 109 atoms): 652 to 804 s each on 16 vCPUs (AMD EPYC).", "a search for single sites' forms with the learned potential PET-MAD-S 1.6, which only proposes structures (107 atoms): 239 s on 4 vCPUs (AMD EPYC).", "a search for single sites' forms with the learned potential PET-OMat-S 1.0, which only proposes structures (107 atoms): 134 s on 4 vCPUs (AMD EPYC).", "a r²SCAN relaxation in VASP (107 atoms): 497 s on 32 vCPUs (Intel Xeon).", "a search for the guest's forms at a vacancy with the learned potential PET-MAD-S 1.6, which only proposes structures (108 atoms): 326 s on 8 vCPUs (AMD EPYC).", "a search for the guest's forms at a vacancy with the learned potential PET-OMat-S 1.0, which only proposes structures (108 atoms): 137 s on 8 vCPUs (AMD EPYC)."]}